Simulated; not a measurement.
{"material": "Ia-3d Y₃Al₅O₁₂(110) on P4₂/mnm GeO₂(100)", "family": "junctions of semiconductors and insulators", "design": {"substrate": "GeO2", "film": "Y3Al5O12", "fit": 1}, "method": "One abrupt interface between two stoichiometric slabs in vacuum, at 0 K, with the film strained to the substrate. Indices are on the axes of each space group's standard setting. Each crystal was relaxed beforehand in r²SCAN+rVV10 in VASP. The learned potential PET-MAD ranked its faces and endings, and with D3 chose the arrangement, and but for magnetic metals and some other magnets set the film's thinning and inner displacements and each slab's far face, which DFT holds as they are. r²SCAN+rVV10 in our DFT code (PAW, 480 eV, dipole correction) relaxed up to 6 Å on each side of the interface, and the same atoms of each slab alone, for up to three pairs of endings. The values are those of the pair with the highest work of separation less the cost of its two cuts, which is the potential's less what the bare slabs gain in DFT. That pair's bare film is then compared, by its shape, with a table, made once beforehand, of the substrates that this library's calculations relaxed for the same cut of its face. Here the most like of them lies clearly above the lowest in a cell that tiles this one, of those with no more paired anions. So the film is also started from that lowest slab, strained to fit, and relaxed and run in the same way as the search's. It ends 0.20 J/m² lower, so the work of separation, the film's bare levels and the dipole are that film's. The field that carries the film's band edges to the interface in the joined cell is still fitted with the search's own film. Band edges are those of the unstrained bulk crystals in HSE06, plus any spin–orbit shift, lined up by the atoms' potentials in each slab's middle, and followed to the interface along any field there. The spin–orbit shifts of GeO₂ and Y₃Al₅O₁₂ are from r²SCAN in VASP.", "check_against_measurements": {"summary": "The valence offsets were compared with published measurements on 103 pairs, whatever face was measured, and the conduction offsets on 40, many of them derived from measured gaps. They were 0.91 and 0.93 eV off (root mean square). Half of the valence offsets were within 0.38 eV, but 19 missed by over 1 eV, and the worst by 3.9 eV. Sorted afterwards, those with a face that is said to be made neutral by a partly filled plane, or with a warning of a field, did no better than predicting no change, and those with a gap of over 6 eV were about 1.2 eV off. The work and the dipole are unchecked. About a fifth of the library was added after this comparison: most of its magnets, ordered alloys and semimetals, every crystal of over 24 atoms, and those with Pr, Nd or a noble gas.", "properties": {"valence offset": {"bar": "missed, with a mean error in a change of 0.92 eV, against a bar of 0.35 and 1.76 for predicting no change", "least_change_taken_as_resolved": "0.95 eV"}, "conduction offset": {"bar": "missed, with a mean error in a change of 0.70 eV, against a bar of 0.35 and 1.42 for predicting no change", "least_change_taken_as_resolved": "0.95 eV"}}}, "warnings": ["Only those faces of Y₃Al₅O₁₂ that have small cells were tried, so it may have one of lower energy.", "Nothing tests how far the two crystals would react in time, or whether this interface could be grown. Other faces, endings or oxygen contents can give very different values."], "caution": "Some of these results are doubtful; see the notes after them.", "substrate": {"formula": "GeO2", "space_group": "P4_2/mnm", "lattice_lengths_A": [4.4, 4.4, 2.875], "face": "(100)", "cells_in_the_ending": 1, "outer_planes_before_relaxing": "O, Ge at 0.9 Å, O at 1.7 Å, O at 2.2 Å", "on_the_relaxed_bare_face": "each element's outermost atom lies at a depth of 0.0 Å for O and 1.0 Å for Ge", "hse06_gap_eV": 3.75, "r2scan_rvv10_gap_without_spin_orbit_coupling_eV": 2.51, "spin_orbit_coupling_included": true, "bare_ionisation_energy_eV": 9.58, "bare_electron_affinity_eV": 5.83}, "film": {"formula": "Y3Al5O12", "space_group": "Ia-3d", "lattice_lengths_A": [11.98, 11.98, 11.98], "face": "(110)", "cells_in_the_ending": 1, "outer_planes_before_relaxing": "O, YAl at 0.4 Å, O₃ at 1.0 Å, Y₂Al₂O₄ at 1.6 Å (the cut goes through a plane of O₄, and leaves it partly filled, with O)", "on_the_relaxed_bare_face": "each element's outermost atom lies at a depth of 0.0 Å for O, 0.6 Å for Al and 0.6 Å for Y", "note": "The lattice lengths are the unstrained crystal's, and the bare levels the strained film's.", "hse06_gap_eV": 6.25, "r2scan_rvv10_gap_without_spin_orbit_coupling_eV": 5.06, "spin_orbit_coupling_included": true, "bare_ionisation_energy_eV": 7.43, "bare_electron_affinity_eV": 1.18}, "fit": "1 cell of Y₃Al₅O₁₂(110) on 8 of GeO₂(100), with [1-11] along [01-1], in 101.2 Å² and 392 atoms; the film is strained by +3.9% and −4.0% in the plane and +0.3% along its normal", "values": {"valence_offset_eV": 2.14, "conduction_offset_eV": 4.63, "work_of_separation_J_per_m2": 0.61, "shortest_distance_across_A": 1.82, "interface_dipole_eV": -0.01, "alignment": "staggered (type II), with the lower conduction edge in GeO₂ and the higher valence edge in Y₃Al₅O₁₂"}, "standard_errors": {}, "definitions": {"valence_offset_eV": "The film's valence edge less the substrate's.", "conduction_offset_eV": "The film's conduction edge less the substrate's.", "work_of_separation_J_per_m2": "The energy to part the interface into two relaxed slabs, with the film still strained.", "shortest_distance_across_A": "The shortest distance between an atom of the substrate and one of the film.", "interface_dipole_eV": "How far joining raises the film's levels against the substrate's, from where a common vacuum level puts them."}, "search": ["the learned potential PET-MAD, with D3's dispersion, relaxed 32 placings, and has a work of separation of 0.99 J/m² for this one, against its own bare slabs", "GeO₂ ends, before relaxing and in one cell of its face, in O, Ge at 0.9 Å, O at 1.7 Å, O at 2.2 Å", "Y₃Al₅O₁₂ ends, before relaxing and in one cell of its face, in O, YAl at 0.4 Å, O₃ at 1.0 Å, Y₂Al₂O₄ at 1.6 Å (the cut goes through a plane of O₄, and leaves it partly filled, with O)"], "other_endings": [], "bonding": "shortest distance across 1.82 Å (O–Ge, the film's atom first); contacts within 1.17 times their covalent radii and 0.7 Å of both atoms' shortest: O–Ge 1.0 per nm² at 1.82 Å, Al–O 1.0 per nm² at 1.84 Å, Y–O 4.0 per nm² at 2.28–2.89 Å", "structure": {"cell_A": [[5.751, 8.799, 0.0], [-5.751, 8.799, 0.0], [0.0, 0.0, 53.76]], "symbols": "O Ge O O Ge O O Ge O O Ge O O Ge O O Ge O O Ge O O Ge O O Ge O O Ge O O Ge O O Ge O O Ge O O Ge O O Ge O O Ge O O Ge O O Ge O O Ge O O Ge O O Ge O O Ge O O Ge O O Ge O O Ge O O Ge O O Ge O O Ge O O Ge O O Ge O O Ge O O Ge O O Ge O O Ge O O Ge O O Ge O O Ge O O Ge O O Ge O O Ge O O Ge O O Ge O O Ge O O Ge O O Ge O O Ge O O Ge O O Ge O O Ge O O Ge O O Ge O O Ge O O Ge O O Ge O O Ge O O Ge O O Ge O O Ge O O Ge O O Ge O O Ge O O Ge O O Ge O O Ge O O Y Al O O O Y Y Al Al O O O O O O O O Al Al Al Al O O O O O O O O Y Y Al Al O O O O Y Y Al Al O O O O Y Y Al Al O O O O O O O O Al Al Al Al O O O O O O O O Y Y Al Al O O O O Y Y Al Al O O O O Y Y Al Al O O O O O O O O Al Al Al Al O O O O O O O O Y Y Al Al O O O O Y Y Al Al O O O O Y Y Al Al O O O O O O O O Al Al Al Al O O O O O O O O Y Y Al Al O O O O Y Y Al Al O O O O Y Y Al Al O O O O O O O O Al Al Al Al O O O O O O O O Y Y Al Al O O O Y Al O", "substrate_atoms": 192, "positions_from_the_learned_potential_A": [[-2.88, 6.0, 6.64], [-1.44, 6.52, 7.62], [-2.88, 7.6, 8.39], [-1.44, 5.32, 9.0], [-2.88, 4.4, 9.82], [-1.44, 7.94, 10.66], [-2.88, 5.74, 11.17], [-1.44, 6.6, 12.02], [-2.88, 7.46, 12.87], [-1.44, 5.26, 13.36], [-2.88, 4.4, 14.22], [-1.44, 7.94, 15.07], [-2.88, 5.74, 15.56], [-1.44, 6.6, 16.42], [-2.88, 7.46, 17.27], [-1.44, 5.26, 17.76], [-2.88, 4.4, 18.62], [-1.43, 7.95, 19.49], [-2.87, 5.75, 19.98], [-1.44, 6.63, 20.8], [-2.85, 7.53, 21.67], [-1.48, 5.41, 22.22], [2.86, 13.12, 23.03], [-1.38, 8.31, 24.09], [-2.88, 10.4, 6.64], [-1.44, 10.92, 7.62], [-2.88, 12.0, 8.39], [-1.44, 9.72, 9.0], [-2.88, 8.8, 9.82], [-1.44, 12.34, 10.66], [-2.88, 10.14, 11.17], [-1.44, 11.0, 12.02], [-2.88, 11.85, 12.87], [-1.44, 9.65, 13.36], [-2.88, 8.8, 14.22], [-1.44, 12.34, 15.07], [-2.88, 10.14, 15.56], [-1.44, 11.0, 16.42], [-2.88, 11.85, 17.27], [-1.44, 9.65, 17.76], [-2.88, 8.8, 18.62], [-1.44, 12.36, 19.49], [-2.87, 10.16, 20.0], [-1.45, 11.04, 20.84], [-2.87, 11.97, 21.69], [-1.42, 9.8, 22.26], [-2.82, 8.77, 23.02], [-1.33, 12.32, 23.96], [-0.0, 1.6, 6.64], [-4.31, 10.92, 7.62], [0.0, 3.2, 8.39], [-4.31, 9.72, 9.0], [0.0, 0.0, 9.82], [1.44, 3.54, 10.66], [-0.0, 1.34, 11.17], [1.44, 2.2, 12.02], [0.0, 3.06, 12.87], [-4.31, 9.65, 13.36], [0.0, 0.0, 14.22], [1.44, 3.54, 15.07], [-0.0, 1.34, 15.56], [1.44, 2.2, 16.42], [0.0, 3.06, 17.27], [-4.31, 9.65, 17.76], [0.0, 0.0, 18.62], [1.44, 3.56, 19.48], [0.02, 1.33, 19.96], [1.46, 2.24, 20.8], [-0.05, 3.13, 21.52], [-4.3, 9.82, 22.21], [-5.68, 8.77, 22.93], [1.21, 3.45, 23.71], [-0.0, 6.0, 6.64], [1.44, 6.52, 7.62], [0.0, 7.6, 8.39], [1.44, 5.32, 9.0], [0.0, 4.4, 9.82], [1.44, 7.94, 10.66], [-0.0, 5.74, 11.17], [1.44, 6.6, 12.02], [0.0, 7.46, 12.87], [1.44, 5.26, 13.36], [0.0, 4.4, 14.22], [1.44, 7.94, 15.07], [-0.0, 5.74, 15.56], [1.44, 6.6, 16.42], [0.0, 7.46, 17.27], [1.44, 5.26, 17.76], [0.0, 4.4, 18.62], [1.44, 7.95, 19.5], [0.01, 5.74, 20.02], [1.45, 6.62, 20.84], [0.0, 7.51, 21.69], [1.39, 5.41, 22.33], [-0.07, 4.33, 22.82], [1.5, 8.14, 24.02], [-0.0, 10.4, 6.64], [1.44, 10.92, 7.62], [0.0, 12.0, 8.39], [1.44, 9.72, 9.0], [0.0, 8.8, 9.82], [1.44, 12.34, 10.66], [-0.0, 10.14, 11.17], [1.44, 11.0, 12.02], [-0.0, 11.85, 12.87], [1.44, 9.65, 13.36], [0.0, 8.8, 14.22], [1.44, 12.34, 15.07], [-0.0, 10.14, 15.56], [1.44, 11.0, 16.42], [-0.0, 11.85, 17.27], [1.44, 9.65, 17.76], [0.0, 8.8, 18.62], [1.44, 12.35, 19.49], [-0.0, 10.14, 20.02], [1.43, 11.01, 20.82], [0.01, 11.92, 21.65], [1.46, 9.81, 22.31], [0.05, 8.73, 23.04], [1.45, 12.61, 24.03], [-0.0, 14.8, 6.64], [1.44, 15.32, 7.62], [0.0, 16.4, 8.39], [1.44, 14.12, 9.0], [0.0, 13.2, 9.82], [-4.31, 7.94, 10.66], [-0.0, 14.54, 11.17], [-4.31, 6.6, 12.02], [0.0, 16.25, 12.87], [1.44, 14.05, 13.36], [0.0, 13.2, 14.22], [-4.31, 7.94, 15.07], [0.0, 14.54, 15.56], [-4.31, 6.6, 16.42], [0.0, 16.25, 17.27], [1.44, 14.05, 17.76], [0.0, 13.2, 18.62], [-4.31, 7.94, 19.49], [-0.01, 14.52, 20.03], [-4.3, 6.6, 20.81], [0.01, 16.29, 21.66], [1.46, 14.21, 22.26], [0.03, 13.12, 23.02], [-4.27, 8.22, 23.95], [2.87, 6.0, 6.64], [-1.44, 15.32, 7.62], [2.88, 7.6, 8.39], [-1.44, 14.12, 9.0], [2.88, 4.4, 9.82], [4.31, 7.94, 10.66], [2.88, 5.74, 11.17], [4.31, 6.6, 12.02], [2.88, 7.46, 12.87], [-1.44, 14.05, 13.36], [2.88, 4.4, 14.22], [4.31, 7.94, 15.07], [2.88, 5.74, 15.56], [4.31, 6.6, 16.42], [2.88, 7.46, 17.27], [-1.44, 14.05, 17.76], [2.88, 4.4, 18.62], [4.31, 7.94, 19.5], [2.88, 5.73, 20.05], [-1.43, 15.39, 20.86], [2.9, 7.49, 21.73], [-1.42, 14.18, 22.41], [2.8, 4.4, 23.19], [4.44, 8.36, 24.03], [2.87, 10.4, 6.64], [4.31, 10.92, 7.62], [2.88, 12.0, 8.39], [4.31, 9.72, 9.0], [2.88, 8.8, 9.82], [-1.44, 3.54, 10.66], [2.88, 10.14, 11.17], [4.31, 11.0, 12.02], [2.88, 11.85, 12.87], [4.31, 9.65, 13.36], [2.88, 8.8, 14.22], [-1.44, 3.54, 15.07], [2.88, 10.14, 15.56], [4.31, 11.0, 16.42], [2.88, 11.85, 17.27], [4.31, 9.65, 17.76], [2.88, 8.8, 18.62], [-1.45, 3.54, 19.46], [2.85, 10.14, 19.99], [4.3, 10.98, 20.75], [2.88, 11.9, 21.67], [4.33, 9.8, 22.19], [2.93, 8.77, 23.06], [-1.39, 3.88, 24.02], [-0.26, 9.48, 47.12], [3.76, 7.96, 46.52], [0.36, 8.14, 46.32], [0.2, 6.46, 46.31], [1.73, 11.32, 46.08], [0.06, 13.56, 46.16], [-0.52, 11.28, 45.94], [2.21, 13.38, 45.69], [-0.81, 2.63, 45.41], [2.34, 4.57, 45.5], [-2.99, 11.76, 45.8], [-1.19, 4.21, 45.8], [-0.36, 16.36, 45.42], [1.93, 8.49, 45.52], [4.02, 9.98, 45.52], [3.35, 5.98, 45.56], [-2.32, 6.4, 44.9], [-1.8, 9.7, 44.77], [-3.39, 10.4, 44.51], [-0.54, 14.56, 44.75], [2.22, 10.26, 44.7], [-0.62, 5.75, 44.85], [1.14, 4.99, 44.34], [0.56, 2.09, 44.52], [0.53, 10.46, 43.93], [1.13, 14.44, 43.91], [-1.07, 12.96, 43.84], [2.73, 11.94, 43.83], [-4.0, 8.69, 43.69], [-0.05, 7.52, 43.72], [5.2, 9.02, 43.64], [2.22, 6.93, 43.59], [-0.65, 9.21, 43.58], [-3.43, 6.95, 43.68], [2.85, 9.18, 43.18], [-1.25, 15.67, 43.14], [-0.97, 4.97, 42.96], [-3.16, 11.19, 42.89], [0.81, 12.44, 42.59], [0.81, 3.69, 42.4], [-2.03, 3.66, 42.49], [-2.06, 12.5, 42.49], [-0.98, 2.31, 42.09], [2.63, 5.02, 42.05], [-2.91, 6.92, 41.96], [-1.22, 9.19, 41.9], [-0.64, 6.95, 41.52], [-3.5, 9.11, 41.45], [-0.63, 15.74, 41.49], [2.26, 9.14, 41.51], [1.68, 7.44, 41.44], [-0.05, 17.44, 41.44], [-0.97, 11.98, 41.23], [2.61, 12.92, 41.23], [0.53, 14.48, 41.12], [1.1, 10.42, 41.12], [1.1, 2.17, 40.6], [0.53, 5.13, 40.6], [2.25, 5.85, 40.41], [-0.62, 10.25, 40.41], [-0.62, 1.45, 40.41], [-3.5, 5.85, 40.41], [3.41, 9.53, 40.21], [3.97, 6.56, 40.22], [-1.77, 6.02, 39.7], [-2.35, 10.08, 39.7], [-0.27, 8.51, 39.58], [-3.85, 7.58, 39.58], [-2.94, 13.07, 39.4], [-1.18, 3.03, 39.4], [-0.62, 13.55, 39.36], [2.25, 11.35, 39.36], [-0.63, 4.73, 39.34], [-3.49, 11.37, 39.34], [1.67, 13.59, 38.89], [-0.04, 11.31, 38.89], [-0.25, 0.59, 38.72], [1.88, 6.71, 38.72], [-2.06, 8.05, 38.28], [3.69, 8.05, 38.28], [-4.94, 8.05, 38.29], [0.82, 8.05, 38.28], [-0.25, 15.52, 37.84], [1.88, 9.38, 37.84], [-4.07, 11.31, 37.67], [-0.05, 4.79, 37.67], [-0.62, 2.55, 37.21], [2.25, 4.75, 37.21], [-0.63, 11.37, 37.23], [2.26, 13.53, 37.22], [2.82, 11.83, 37.17], [-1.19, 13.07, 37.17], [-0.26, 7.58, 36.98], [-3.86, 8.52, 36.98], [-1.78, 10.07, 36.87], [-2.35, 6.03, 36.87], [3.41, 6.57, 36.35], [3.97, 9.52, 36.35], [2.25, 10.25, 36.16], [-0.62, 5.85, 36.16], [-3.5, 10.25, 36.16], [-0.62, 14.65, 36.16], [1.1, 13.92, 35.97], [0.53, 10.97, 35.97], [0.53, 1.63, 35.45], [1.1, 5.67, 35.45], [-0.99, 4.12, 35.34], [-3.14, 11.98, 35.34], [1.69, 8.67, 35.15], [-0.06, 16.23, 35.15], [-0.62, 9.15, 35.11], [-3.5, 6.95, 35.11], [5.14, 9.13, 35.09], [2.24, 6.97, 35.09], [-2.93, 9.19, 34.64], [-1.2, 6.91, 34.64], [-1.0, 13.78, 34.47], [2.63, 11.12, 34.47], [0.82, 3.65, 34.04], [0.82, 12.45, 34.03], [-2.06, 12.45, 34.03], [-2.06, 3.65, 34.03], [-1.0, 11.11, 33.59], [-3.12, 4.99, 33.6], [2.83, 6.91, 33.43], [4.55, 9.19, 33.43], [-0.62, 15.75, 32.96], [2.25, 9.15, 32.96], [-0.62, 6.97, 32.98], [-3.51, 9.13, 32.98], [-4.06, 7.43, 32.92], [-0.06, 8.67, 32.92], [-0.97, 3.19, 32.73], [2.61, 4.12, 32.73], [0.53, 5.68, 32.62], [-4.65, 10.42, 32.62], [1.1, 10.96, 32.1], [0.53, 13.93, 32.1], [-3.5, 5.85, 31.91], [-0.62, 1.45, 31.91], [-0.62, 10.25, 31.91], [2.25, 5.85, 31.91], [-2.34, 9.53, 31.72], [-1.78, 6.56, 31.72], [-1.76, 14.78, 31.24], [3.4, 10.09, 31.28], [5.48, 8.5, 31.13], [1.94, 7.6, 31.16], [2.83, 13.07, 30.85], [-1.2, 11.81, 30.88], [-0.62, 4.7, 30.86], [-3.53, 11.33, 30.79], [-0.6, 13.49, 30.82], [2.27, 11.37, 30.84], [1.68, 4.79, 30.39], [-0.13, 2.52, 30.31], [-0.25, 9.4, 30.27], [-3.83, 6.79, 30.3], [3.72, 7.9, 29.75], [-2.05, 8.07, 29.88], [0.87, 8.12, 29.88], [-4.92, 8.08, 29.84], [-0.19, 6.8, 29.49], [-3.84, 9.4, 29.34], [1.68, 11.22, 29.2], [0.05, 13.54, 29.19], [-0.53, 11.37, 28.61], [2.38, 13.33, 28.49], [-0.9, 2.55, 28.54], [2.28, 4.73, 28.72], [-2.99, 11.81, 28.65], [-0.99, 4.44, 28.67], [-0.14, 16.25, 28.53], [1.89, 8.44, 28.52], [4.14, 9.7, 28.56], [3.42, 6.0, 28.4], [-2.22, 6.61, 27.85], [-1.74, 9.5, 27.79], [-3.49, 10.24, 27.61], [-0.54, 14.56, 27.64], [2.43, 10.11, 27.65], [-0.46, 6.04, 27.9], [1.12, 5.15, 27.39], [0.43, 2.11, 27.38], [0.67, 10.28, 26.97], [1.23, 14.51, 26.97], [-0.91, 12.87, 26.95], [3.37, 11.69, 27.36], [-4.05, 8.73, 26.66], [0.03, 7.3, 26.63], [5.13, 8.8, 26.69], [2.41, 7.02, 26.41], [-0.38, 8.94, 26.86], [-3.59, 7.13, 26.94], [3.01, 9.07, 26.26], [-1.17, 15.57, 26.26], [-3.13, 11.33, 26.05], [0.75, 3.6, 25.89], [-1.94, 12.56, 25.66], [2.68, 5.05, 24.92]], "relaxed_positions_A": [[-2.88, 6.0, 6.64], [-1.44, 6.52, 7.62], [-2.88, 7.6, 8.39], [-1.44, 5.32, 9.0], [-2.88, 4.4, 9.82], [-1.44, 7.94, 10.66], [-2.88, 5.74, 11.17], [-1.44, 6.6, 12.02], [-2.88, 7.46, 12.87], [-1.44, 5.26, 13.36], [-2.88, 4.4, 14.22], [-1.44, 7.94, 15.07], [-2.88, 5.74, 15.56], [-1.44, 6.6, 16.42], [-2.88, 7.46, 17.27], [-1.44, 5.26, 17.76], [-2.88, 4.4, 18.62], [-1.43, 7.94, 19.46], [-2.87, 5.75, 19.96], [-1.44, 6.62, 20.79], [-2.85, 7.52, 21.63], [-1.48, 5.39, 22.19], [2.85, 13.11, 23.03], [-1.39, 8.25, 24.03], [-2.88, 10.4, 6.64], [-1.44, 10.92, 7.62], [-2.88, 12.0, 8.39], [-1.44, 9.72, 9.0], [-2.88, 8.8, 9.82], [-1.44, 12.34, 10.66], [-2.88, 10.14, 11.17], [-1.44, 11.0, 12.02], [-2.88, 11.85, 12.87], [-1.44, 9.65, 13.36], [-2.88, 8.8, 14.22], [-1.44, 12.34, 15.07], [-2.88, 10.14, 15.56], [-1.44, 11.0, 16.42], [-2.88, 11.85, 17.27], [-1.44, 9.65, 17.76], [-2.88, 8.8, 18.62], [-1.44, 12.34, 19.46], [-2.87, 10.16, 19.97], [-1.46, 11.03, 20.84], [-2.88, 11.96, 21.66], [-1.43, 9.78, 22.23], [-2.83, 8.75, 23.01], [-1.35, 12.3, 23.92], [-0.0, 1.6, 6.64], [-4.31, 10.92, 7.62], [0.0, 3.2, 8.39], [-4.31, 9.72, 9.0], [0.0, 0.0, 9.82], [1.44, 3.54, 10.66], [-0.0, 1.34, 11.17], [1.44, 2.2, 12.02], [0.0, 3.06, 12.87], [-4.31, 9.65, 13.36], [0.0, 0.0, 14.22], [1.44, 3.54, 15.07], [0.0, 1.34, 15.56], [1.44, 2.2, 16.42], [0.0, 3.06, 17.27], [-4.31, 9.65, 17.76], [0.0, 0.0, 18.62], [1.44, 3.54, 19.45], [0.01, 1.33, 19.95], [1.45, 2.23, 20.81], [-0.05, 3.13, 21.5], [-4.3, 9.81, 22.2], [-5.68, 8.75, 22.92], [1.2, 3.46, 23.72], [-0.0, 6.0, 6.64], [1.44, 6.52, 7.62], [0.0, 7.6, 8.39], [1.44, 5.32, 9.0], [0.0, 4.4, 9.82], [1.44, 7.94, 10.66], [-0.0, 5.74, 11.17], [1.44, 6.6, 12.02], [0.0, 7.46, 12.87], [1.44, 5.26, 13.36], [0.0, 4.4, 14.22], [1.44, 7.94, 15.07], [0.0, 5.74, 15.56], [1.44, 6.6, 16.42], [0.0, 7.46, 17.27], [1.44, 5.26, 17.76], [0.0, 4.4, 18.62], [1.44, 7.94, 19.48], [0.01, 5.74, 19.99], [1.45, 6.62, 20.85], [-0.0, 7.52, 21.64], [1.39, 5.4, 22.29], [-0.08, 4.33, 22.82], [1.48, 8.09, 23.97], [-0.0, 10.4, 6.64], [1.44, 10.92, 7.62], [0.0, 12.0, 8.39], [1.44, 9.72, 9.0], [0.0, 8.8, 9.82], [1.44, 12.34, 10.66], [-0.0, 10.14, 11.17], [1.44, 11.0, 12.02], [0.0, 11.85, 12.87], [1.44, 9.65, 13.36], [0.0, 8.8, 14.22], [1.44, 12.34, 15.07], [0.0, 10.14, 15.56], [1.44, 11.0, 16.42], [0.0, 11.85, 17.27], [1.44, 9.65, 17.76], [0.0, 8.8, 18.62], [1.44, 12.34, 19.47], [-0.01, 10.14, 19.99], [1.43, 10.99, 20.83], [0.01, 11.92, 21.62], [1.45, 9.8, 22.3], [0.05, 8.71, 23.03], [1.43, 12.58, 23.99], [-0.0, 14.8, 6.64], [1.44, 15.32, 7.62], [0.0, 16.4, 8.39], [1.44, 14.12, 9.0], [0.0, 13.2, 9.82], [-4.31, 7.94, 10.66], [-0.0, 14.54, 11.17], [-4.31, 6.6, 12.02], [0.0, 16.25, 12.87], [1.44, 14.05, 13.36], [0.0, 13.2, 14.22], [-4.31, 7.94, 15.07], [0.0, 14.54, 15.56], [-4.31, 6.6, 16.42], [0.0, 16.25, 17.27], [1.44, 14.05, 17.76], [0.0, 13.2, 18.62], [-4.31, 7.93, 19.46], [-0.01, 14.52, 19.99], [-4.3, 6.59, 20.81], [0.01, 16.29, 21.61], [1.45, 14.19, 22.24], [0.02, 13.1, 23.01], [-4.27, 8.17, 23.91], [2.87, 6.0, 6.64], [-1.44, 15.32, 7.62], [2.88, 7.6, 8.39], [-1.44, 14.12, 9.0], [2.88, 4.4, 9.82], [4.31, 7.94, 10.66], [2.88, 5.74, 11.17], [4.31, 6.6, 12.02], [2.88, 7.46, 12.87], [-1.44, 14.05, 13.36], [2.88, 4.4, 14.22], [4.31, 7.94, 15.07], [2.88, 5.74, 15.56], [4.31, 6.6, 16.42], [2.88, 7.46, 17.27], [-1.44, 14.05, 17.76], [2.88, 4.4, 18.62], [4.31, 7.93, 19.48], [2.88, 5.73, 20.02], [-1.44, 15.37, 20.86], [2.9, 7.5, 21.7], [-1.42, 14.16, 22.36], [2.79, 4.4, 23.19], [4.45, 8.27, 23.98], [2.87, 10.4, 6.64], [4.31, 10.92, 7.62], [2.88, 12.0, 8.39], [4.31, 9.72, 9.0], [2.88, 8.8, 9.82], [-1.44, 3.54, 10.66], [2.88, 10.14, 11.17], [4.31, 11.0, 12.02], [2.88, 11.85, 12.87], [4.31, 9.65, 13.36], [2.88, 8.8, 14.22], [-1.44, 3.54, 15.07], [2.88, 10.14, 15.56], [4.31, 11.0, 16.42], [2.88, 11.85, 17.27], [4.31, 9.65, 17.76], [2.88, 8.8, 18.62], [-1.45, 3.53, 19.44], [2.85, 10.13, 19.97], [4.3, 10.97, 20.76], [2.88, 11.9, 21.64], [4.33, 9.8, 22.2], [2.93, 8.75, 23.1], [-1.41, 3.87, 24.0], [-0.2, 9.48, 47.07], [3.82, 7.95, 46.47], [0.42, 8.14, 46.27], [0.26, 6.45, 46.26], [1.79, 11.32, 46.03], [0.12, 13.55, 46.11], [-0.46, 11.27, 45.89], [2.27, 13.38, 45.64], [-0.75, 2.63, 45.36], [2.4, 4.57, 45.45], [-2.93, 11.75, 45.75], [-1.13, 4.2, 45.75], [-0.3, 16.36, 45.37], [1.99, 8.48, 45.47], [4.08, 9.98, 45.47], [3.41, 5.97, 45.51], [-2.26, 6.4, 44.85], [-1.74, 9.7, 44.73], [-3.33, 10.39, 44.46], [-0.48, 14.56, 44.7], [2.28, 10.26, 44.65], [-0.56, 5.75, 44.8], [1.2, 4.98, 44.29], [0.62, 2.09, 44.48], [0.59, 10.46, 43.88], [1.19, 14.43, 43.86], [-1.01, 12.96, 43.79], [2.79, 11.94, 43.78], [-3.94, 8.68, 43.64], [0.01, 7.52, 43.67], [5.26, 9.02, 43.59], [2.28, 6.93, 43.54], [-0.59, 9.21, 43.53], [-3.37, 6.95, 43.64], [2.91, 9.17, 43.14], [-1.19, 15.66, 43.09], [-0.91, 4.97, 42.91], [-3.1, 11.19, 42.84], [0.87, 12.44, 42.54], [0.87, 3.68, 42.35], [-1.97, 3.66, 42.44], [-2.0, 12.5, 42.44], [-0.92, 2.31, 42.04], [2.69, 5.02, 42.0], [-2.85, 6.91, 41.91], [-1.16, 9.19, 41.85], [-0.58, 6.94, 41.47], [-3.44, 9.11, 41.4], [-0.57, 15.74, 41.44], [2.32, 9.14, 41.46], [1.74, 7.44, 41.39], [0.01, 17.44, 41.39], [-0.91, 11.98, 41.18], [2.67, 12.91, 41.18], [0.59, 14.48, 41.07], [1.16, 10.42, 41.07], [1.16, 2.16, 40.55], [0.59, 5.13, 40.55], [2.31, 5.85, 40.36], [-0.56, 10.25, 40.36], [-0.56, 1.45, 40.36], [-3.44, 5.85, 40.36], [3.47, 9.53, 40.17], [4.03, 6.56, 40.17], [-1.71, 6.02, 39.65], [-2.28, 10.08, 39.65], [-0.21, 8.51, 39.53], [-3.79, 7.58, 39.53], [-2.88, 13.06, 39.35], [-1.12, 3.03, 39.35], [-0.56, 13.55, 39.31], [2.31, 11.35, 39.31], [-0.57, 4.72, 39.29], [-3.43, 11.37, 39.29], [1.73, 13.59, 38.84], [0.02, 11.3, 38.84], [-0.19, 0.58, 38.67], [1.94, 6.71, 38.67], [-2.0, 8.05, 38.23], [3.75, 8.05, 38.23], [-4.88, 8.05, 38.24], [0.88, 8.05, 38.24], [-0.18, 15.51, 37.79], [1.94, 9.38, 37.79], [-4.01, 11.31, 37.63], [0.01, 4.78, 37.63], [-0.56, 2.54, 37.16], [2.31, 4.75, 37.16], [-0.57, 11.37, 37.18], [2.33, 13.52, 37.18], [2.88, 11.82, 37.12], [-1.13, 13.07, 37.12], [-0.2, 7.58, 36.93], [-3.8, 8.51, 36.93], [-1.72, 10.07, 36.82], [-2.28, 6.03, 36.82], [3.47, 6.57, 36.3], [4.03, 9.52, 36.3], [2.31, 10.25, 36.11], [-0.56, 5.85, 36.11], [-3.44, 10.24, 36.11], [-0.56, 14.64, 36.11], [1.16, 13.92, 35.92], [0.59, 10.97, 35.92], [0.59, 1.63, 35.4], [1.16, 5.67, 35.4], [-0.93, 4.11, 35.29], [-3.08, 11.98, 35.29], [1.75, 8.67, 35.1], [0.0, 16.22, 35.1], [-0.56, 9.15, 35.06], [-3.44, 6.94, 35.06], [5.2, 9.12, 35.04], [2.3, 6.97, 35.04], [-2.86, 9.18, 34.59], [-1.14, 6.91, 34.59], [-0.94, 13.78, 34.42], [2.69, 11.11, 34.42], [0.88, 3.65, 33.99], [0.88, 12.45, 33.98], [-2.0, 12.44, 33.98], [-2.0, 3.65, 33.98], [-0.94, 11.11, 33.55], [-3.06, 4.98, 33.55], [2.9, 6.91, 33.38], [4.61, 9.19, 33.38], [-0.56, 15.75, 32.91], [2.31, 9.14, 32.91], [-0.55, 6.97, 32.93], [-3.45, 9.12, 32.93], [-4.0, 7.43, 32.87], [-0.0, 8.66, 32.87], [-0.91, 3.18, 32.68], [2.67, 4.11, 32.69], [0.59, 5.68, 32.57], [-4.59, 10.42, 32.57], [1.16, 10.96, 32.05], [0.59, 13.93, 32.05], [-3.44, 5.85, 31.86], [-0.56, 1.45, 31.86], [-0.56, 10.24, 31.86], [2.31, 5.85, 31.86], [-2.28, 9.53, 31.67], [-1.72, 6.56, 31.67], [-1.7, 14.78, 31.15], [3.46, 10.07, 31.19], [5.54, 8.5, 31.06], [2.0, 7.6, 31.08], [2.89, 13.05, 30.78], [-1.15, 11.82, 30.81], [-0.56, 4.69, 30.83], [-3.47, 11.34, 30.76], [-0.54, 13.5, 30.78], [2.32, 11.36, 30.79], [1.73, 4.79, 30.33], [-0.08, 2.5, 30.24], [-0.17, 9.42, 30.19], [-3.78, 6.77, 30.23], [3.79, 7.9, 29.72], [-1.98, 8.06, 29.88], [0.94, 8.14, 29.82], [-4.84, 8.07, 29.8], [-0.13, 6.82, 29.43], [-3.77, 9.38, 29.28], [1.76, 11.21, 29.13], [0.11, 13.54, 29.14], [-0.47, 11.37, 28.58], [2.45, 13.33, 28.45], [-0.86, 2.54, 28.52], [2.34, 4.73, 28.69], [-2.93, 11.81, 28.59], [-0.91, 4.44, 28.61], [-0.03, 16.26, 28.45], [1.92, 8.42, 28.41], [4.17, 9.68, 28.46], [3.48, 6.01, 28.35], [-2.18, 6.62, 27.83], [-1.67, 9.52, 27.72], [-3.42, 10.24, 27.57], [-0.48, 14.54, 27.59], [2.49, 10.14, 27.55], [-0.43, 6.06, 27.87], [1.18, 5.16, 27.36], [0.48, 2.08, 27.36], [0.73, 10.29, 26.88], [1.29, 14.49, 26.91], [-0.87, 12.87, 26.88], [3.46, 11.7, 27.27], [-3.98, 8.74, 26.58], [0.05, 7.28, 26.55], [5.2, 8.8, 26.64], [2.46, 7.03, 26.43], [-0.29, 8.93, 26.86], [-3.59, 7.14, 27.0], [3.07, 9.11, 26.11], [-1.13, 15.57, 26.22], [-3.14, 11.35, 25.98], [0.7, 3.6, 25.94], [-1.94, 12.56, 25.64], [2.71, 5.08, 24.87]], "largest_force_eV_per_A": 0.051}, "notes_on_the_results": {"warnings": ["The slab of Y₃Al₅O₁₂ carries a field, by which its levels are put 0.24 eV higher at the interface than in its middle. The values are less sure for that.", "Y₃Al₅O₁₂'s bare levels, and so the dipole, are those of its partly filled plane, and may be far from a real surface's. So may the line-up, where the crystals hardly bond.", "Alone, the slab of Y₃Al₅O₁₂ has rearranged, moving an atom of O by 2.8 Å. Its bare levels are that slab's, and the work is measured against it.", "The joined cell is the search's own, and wasn't started again from the lower bare film, so it may not be the lowest. A lower one would have a higher work, and could have another line-up and dipole.", "The comparison with measurements had each search's own bare slabs and joined cell, so it doesn't test a work that is found this way."]}, "run_times": ["structure search with the learned potential PET-MAD and D3 (392 atoms): 2,001 s on 16 vCPUs (AMD EPYC).", "r²SCAN+rVV10 potentials and edges of a bulk crystal in our DFT code, 2 runs (6 to 80 atoms): 4 to 13 s each on 16 vCPUs (AMD EPYC).", "HSE06 band edges of a bulk crystal in our DFT code (6 atoms): 5 s on 16 vCPUs (AMD EPYC).", "HSE06 band edges of a bulk crystal in our DFT code (80 atoms): 28 s on 60 vCPUs (AMD EPYC).", "r²SCAN+rVV10 relaxation of a slab in our DFT code, 4 runs (192 to 392 atoms): 253 to 4,271 s each on 16 vCPUs (AMD EPYC, Intel Xeon).", "r²SCAN+rVV10 single point of a slab in our DFT code, 3 runs (192 to 392 atoms): 68 to 365 s each on 16 vCPUs (AMD EPYC).", "r²SCAN+rVV10 relaxation of the film that starts from the table's slab in our DFT code (200 atoms): 333 s on 16 vCPUs (Intel Xeon).", "r²SCAN+rVV10 single point of the film that starts from the table's slab in our DFT code (200 atoms): 147 s on 16 vCPUs (Intel Xeon).", "HSE06 band edges of GeO₂, at listed points and over the zone, in our DFT code (6 atoms): 7 s on 16 vCPUs (AMD EPYC).", "HSE06 band edges of Y₃Al₅O₁₂, at listed points and over the zone, in our DFT code (80 atoms): 61 s on 16 vCPUs (AMD EPYC)."]}